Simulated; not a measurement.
{"formula": "Hg3ZrO2F6", "space_group": "P-3m1", "property": "orbital make-up of the electronic states", "method": {"name": "r²SCAN+rVV10, with Löwdin's projections of the states", "program": "our DFT code", "known_error": "In our tests on 61 crystals, our DFT code and VASP agreed within 0.05 eV on a centre and 1 point on a share nine times in ten, but another choice of orbitals often changes a share by 10 to 60% of itself, and typically moves a centre by 0.1 eV, or by 0.3 for an early metal's d and 0.7 for a metal's p."}, "notes": ["Our DFT code projects the states on free atoms' orbitals, made orthogonal by Löwdin's method, and our own script averages over energy, so counts and shares are approximate.", "A shell's centre is the mean energy of the middle 80% of its filled states, over all its element's atoms, and its marks are the means around their 10% and 90% points. Its count includes its share of the bonds, so a formally empty shell has one too.", "What a shell has below the lowest energy that is counted, as in the 2s bands of N, O and F, is left out, so its count can be short.", "Energies are from the valence-band top, and states are counted down to −12 eV, or −17 for Hg 5d. A shell may have gaps between its marks, so its centre is a mean and needn't be a level. Weight in a distant band can pull a mark far out, and the centre too.", "The shares of the highest filled and the lowest empty state are means over any states that are degenerate with them. Those within 0.3 eV can differ, since a flatter band nearby can outweigh that state.", "These states are calculated without spin–orbit coupling, which would split Hg 5d.", "The remaining notes are on the crystal's structure and ground state.", "The gap of a halide in r²SCAN+rVV10 is typically 25 to 35% too narrow, by our tests."], "caution": "Some of these results are doubtful; see the notes after them.", "values": {"filled_shells": {"Hg 5d": {"electrons_per_atom": 9.8, "centre_eV": -4.44, "lower_mark_eV": -5.9, "upper_mark_eV": -2.1}, "Zr 4d": {"electrons_per_atom": 1.5, "centre_eV": -3.96, "lower_mark_eV": -5.2, "upper_mark_eV": -2.7}, "O 2p": {"electrons_per_atom": 5.1, "centre_eV": -2.46, "lower_mark_eV": -6.5, "upper_mark_eV": -0.4}, "F 2p": {"electrons_per_atom": 5.6, "centre_eV": -3.02, "lower_mark_eV": -4.7, "upper_mark_eV": -1.9}}, "shares_within_0.3_eV_of_the_valence_band_top_percent": {"O 2p": 64, "Hg 5d": 17, "F 2p": 6, "the rest": 12}, "shares_within_0.3_eV_of_the_conduction_band_bottom_percent": {"O 2p": 17, "Hg 5d": 8, "F 2p": 3, "the rest": 72}, "shares_of_the_highest_filled_state_percent": {"O 2p": 58, "Hg 5d": 17, "F 2p": 10, "the rest": 14}, "shares_of_the_lowest_empty_state_percent": {"O 2p": 17, "Hg 5d": 9, "F 2p": 2, "the rest": 71}}, "structure": {"cell": {"a": 6.84, "c": 5.285}, "sites": [["Hg", "3e", 0.5, 0, 0], ["Zr", "1b", 0, 0, 0.5], ["O", "2d", "1/3", "2/3", 0.1095], ["F", "6i", 0.139, 0.861, 0.7193]], "relaxed_in": "r²SCAN+rVV10", "starting_structure": "a guess, made by putting other elements into another crystal's structure, and relaxing or resizing it with learned potentials"}, "ground_state": {"method": "r²SCAN+rVV10", "program": "our DFT code", "energy_above_hull_meV_per_atom": 1, "magnetic_order": "none"}, "notes_on_the_results": {"notes": ["The rest of the states lies in shells that aren't named, such as most elements' outer s, or in no orbital, as between the atoms. At the conduction-band bottom it is so large that the named shells are a poor description. Most metals' empty p shells aren't projected on, so their neighbours' counts and shares take in part of that weight.", "The remaining notes are on the crystal's structure and ground state.", "The crystal's relaxation began in space group C2/m with 12 atoms in the primitive cell, and ended within 0.03 Å of the higher symmetry of space group P-3m1."]}, "run_times": {"this_property": ["Our DFT code, r²SCAN+rVV10 single point with density of states (12 atoms, 5×5×5 k-mesh, 1,100-point k-mesh for the density of states): 41 s on 16 vCPUs (Intel Xeon)."]}}